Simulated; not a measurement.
{"formula": "Cs2NaGdAt6", "space_group": "Fm-3m", "property": "relaxed structure and formation energy", "method": {"name": "r²SCAN+rVV10", "program": "our DFT code", "known_error": "On compounds with a large volume per atom in our tests, it missed measured formation enthalpies by 0.06 eV per atom and volumes by 1.7% on average."}, "notes": ["DFT took every step of the relaxation. No distortion of lower symmetry was looked for, except any that an order of spins or orbitals brings, so the crystal may be unstable against one.", "The values with spin–orbit coupling rest on a further run, with no atom moved and the spins started along c. All the others leave it out. In our tests on six compounds, our DFT code and VASP differed by 0.01 eV per atom on average in the coupling's effect on the formation energy.", "The hull is built from a list of measured and predicted phases of these elements, in the same method. Most of those were relaxed by a learned potential and then loosely by DFT, which in a few left the potential's cell as it was.", "Our list of phases has no other structure of this formula, so none was compared.", "Nearly all the compounds of At from which the hull is built are copies of like elements' compounds, so a missing competing phase is likelier than usual.", "Spin–orbit coupling, left out unless a result names it, is strong in At. In our r²SCAN tests it raised four astatides' formation energies by 0.2 eV per At atom, lowered KAtF₄'s by as much, and narrowed the astatides' gaps by up to 0.9 eV.", "Astatine has no stable isotope, so this crystal is radioactive.", "The gap in r²SCAN+rVV10 is typically 20 to 30% too narrow, by our tests.", "With spin–orbit coupling a gap in r²SCAN+rVV10 is usually too narrow, so it needn't be nearer the real one than the gap without.", "r²SCAN+rVV10 can choose the wrong magnetic order, or give one to a crystal that really has none."], "caution": "Some of these results are doubtful; see the notes after them.", "structure": {"cell": {"a": 12.475}, "sites": [["Cs", "8c", 0.25, 0.25, 0.25], ["Na", "4a", 0, 0, 0], ["Gd", "4b", 0.5, 0.5, 0.5], ["At", "24e", 0.2512, 0, 0]], "relaxed_in": "r²SCAN+rVV10", "before_relaxation": {"source": "a guess, made by putting other elements into another crystal's structure, with its cell estimated from like compounds, by learned potentials and a fit to DFT's volumes", "space_group": "Fm-3m", "cell": {"a": 12.717}, "sites": [["Cs", "8c", 0.25, 0.25, 0.25], ["Na", "4a", 0, 0, 0], ["Gd", "4b", 0.5, 0.5, 0.5], ["At", "24e", 0.2538, 0, 0]]}}, "values": {"formation_energy_eV_per_atom": -1.419, "energy_above_hull_meV_per_atom": 24, "band_gap_eV": 2.24, "gap_is_direct": true, "least_direct_gap_eV": 2.24, "density_g_per_cm3": 5.84, "volume_Å3_per_atom": 48.54, "magnetic_order": "ferromagnetic", "kind_of_order_is_decided_in_this_method": false, "net_moment_μB_per_formula_unit": 7.0, "formation_energy_with_spin_orbit_eV_per_atom": -1.295, "band_gap_with_spin_orbit_eV": 1.6, "dimensions_of_bonding": 3, "is_polar": false, "nearest_neighbours_Å": {"Gd–At": 3.1, "Na–At": 3.13, "Cs–At": 4.41}, "neighbours": {"Cs": "12 At at 4.41 Å [CsAt₁₂ cuboctahedron]", "Na": "6 At at 3.13 Å [NaAt₆ octahedron]", "Gd": "6 At at 3.10 Å [GdAt₆ octahedron]", "At": "1 Gd at 3.10 Å, 1 Na at 3.13 Å and 4 Cs at 4.41 Å"}, "lowest_mixture_of_other_formulas": [{"formula": "Cs3GdAt6", "space_group": "P4_2/m", "share_of_atoms": 0.667, "formation_energy_eV_per_atom": -1.523, "structure_is_by_analogy": true}, {"formula": "NaAt", "space_group": "Fm-3m", "share_of_atoms": 0.2, "formation_energy_eV_per_atom": -1.26, "structure_is_by_analogy": true}, {"formula": "GdAt3", "space_group": "R-3", "share_of_atoms": 0.133, "formation_energy_eV_per_atom": -1.312, "structure_is_by_analogy": true}], "energy_above_that_mixture_meV_per_atom": 24}, "notes_on_the_results": {"notes": ["Another state ties with parallel spins, which are shown by convention.", "The formation energy is relative to bcc Cs, bcc Na, ferromagnetic hcp Gd and solid At₂ (a calculated form, as the solid has never been made).", "The relaxed crystal is itself among the listed phases, one built by analogy with a form of Cs₂NaYI₆.", "The magnetic order is undecided, since the lowest states are too close to rank with confidence. The spins lie 8.8 Å or more apart and hardly couple, so they would be paramagnetic at all but the lowest temperatures.", "The band gap is direct, at Γ. Both edges of the gap belong to the minority spin."]}, "run_times": {"relaxation_and_ground_state": ["Our DFT code, r²SCAN+rVV10 single point, 4 runs (spin-polarised): from 71 s (10 atoms, 3×3×3 k-mesh, light settings) to 3.4 min (20 atoms, 16 k-points, light settings) on 4 vCPUs (Intel Xeon), summing to 8.2 min.", "Our DFT code, r²SCAN+rVV10 single point (20 atoms, 16 k-points, spin-polarised, light settings): 35 s on 16 vCPUs (Intel Xeon).", "Our DFT code, r²SCAN+rVV10 relaxation (10 atoms, 16 k-points, spin-polarised, 16 steps): 9.5 min on 4 vCPUs (Intel Xeon).", "Our DFT code, r²SCAN+rVV10 relaxation, 3 runs (spin-polarised, 2 steps): from 50 s (10 atoms, 108 k-points) to 2.6 min (20 atoms, 54 k-points) on 16 vCPUs (Intel Xeon), summing to 4.7 min.", "Our DFT code, r²SCAN+rVV10 single point with band energies (10 atoms, 108 k-points, bands at 22 k-points, spin-polarised): 59 s on 16 vCPUs (Intel Xeon).", "Our DFT code, r²SCAN+rVV10 single point with band energies, 2 runs (10 atoms, spin-polarised): 1.8 min (16 k-points, bands at 7 k-points) and 2.8 min (108 k-points, bands at 2 k-points) on 4 vCPUs (Intel Xeon).", "Our DFT code, r²SCAN+rVV10+SOC single point with band energies, 2 runs (10 atoms, 16 k-points): 3.1 min (bands at 7 k-points) and 14 min (with a search for the band edges over many further k-points) on 16 vCPUs (Intel Xeon).", "Together these used 7.8 vCPU-hours."]}}